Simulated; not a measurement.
{"series": "Thermal ALD from Ni(acac)2 and Si3H8", "what_changes": "the film or its face", "about": "These values are gathered from the members' own records, and the series may have further members that aren't given here. A pair of members is compared in the methods that have both. The methods disagree on it if two put it in opposite orders, each by more than any stated margin, and it's otherwise too close to tell if one is within that margin. Signs are counted likewise. A percentage is null where the mean size is within the margin. Agreement between methods doesn't show that they're right.", "quantities": [{"quantity": "the lowest temperature at which one dose of the precursor by itself leaves a C atom a nm² in broken ligands, in K", "methods_and_checks": ["Our own mean-field simulations of thermal ALD on one face of the film, every 25 °C from 50 to 650 °C, with rate constants from plane-wave DFT: rev-vdW-DF2's structures and vibrations, and each functional's single points. Doses are 10 Pa of the precursor for 2 s and 100 Pa of each co-reactant for 10 s. optB88-vdW is close kin to rev-vdW-DF2, and RPBE has no dispersion, which can give a molecule a false barrier to landing. The model has only the film's own surface and buries free carbon only where a quantity says so, so it can miss the decomposition that ends a real window. It assumes that by-products never return, so that an uphill cycle can run, that a dose of Si or B limits itself, and that just one layer of a compound film can react in a cycle, and mixes freely. It also assumes that H and a co-reactant's own species don't crowd the precursor's, though in DFT's layers they do. Many windows rest on that, so a note gives rev-vdW-DF2's value with shared crowding where it differs. Each cycle has its own list of steps, whose choice can change a carbon-bearing precursor's growth hundreds of times, and decide whether there is any. A full layer can jam, since a step's products need their whole size in it, which can give a false lack of growth. Growth can be very sensitive to those sizes: making one residue 7% smaller cut one cycle's a hundredfold, and giving fragments that differ only in H their own sizes, in place of one, moved some onsets by over 200 K, in several functionals alike. Growth counts as the film's where it's near its composition, the precursor doesn't go on depositing with its residues, and no one foreign solid stays favoured, with over one atom a nm² of its foreign elements on the face, through all the doses (in unlimited growth, the precursor's) of the last cycle, or of most of the last ones where they swing. One usually is after some dose, so a real film may be impure. Growth doesn't count as self-limited where a longer dose of the precursor, or of a co-reactant with Al or Zn, was found to raise the deposit steeply, to several layers. All four functionals put every checked deposition from a halide, a carbonyl or RuO4 too far uphill, by about half of its enthalpy's mean size, so a lack of growth, or etching, may be false even where they agree. This model missed our pass mark against published processes (70% of each outcome right, and temperatures within 50 K, better than guessing their median and 75% in order). So did an earlier version, whose cases guided its changes. It ran at its own doses, on flat faces, and is fitted to no case, but wasn't built blind to any. Growth counted, self-limited or not, at any temperature that the paper tried, unless one foreign solid stayed favoured. The figures are rev-vdW-DF2's. Its new cases are too few for a pass. Of 6 processes that grew the metal, it grew it in 3, but all of those are just old cases with one more dose. In 6 that grew an oxide or a nitride, it grew no metal, but nothing else either. For 7 precursors, its temperatures of decomposition were a mean 219 K from the published ones (42% of the absolute temperature; +162 K with its sign), or 120 K (23%; +40 K) if their carbon can become graphite, against 85 K for guessing their median. Many of the published ones are only upper bounds, and one is disputed. On the old cases, which are no test of the changes, it grew the metal in 19 of the 24 that did (RPBE in 4, and rev-vdW-DF2 in 2 if every adsorbate crowds every other), and wrongly in 3 of the 11 that didn't. It was off by 78 K (16%; +58 K) in 18 lowest reported temperatures of growth, against 47 K for guessing, and by 267 K (50%; +255 K) in 8 of decomposition, or 126 K (24%; +37 K) with graphite, against 86 K. Temperatures outside 50 to 650 °C count as those ends, and without graphite 9 of the 15 precursors didn't decompose below 650 °C. Most of the processes that grew the metal burn the ligands of Ru, Rh or Ir, and none confirms the model's growth from a chloride, or of a silicide or an aluminide. The model also missed our pass mark on published processes for Co, Cu, Ni, Pt, W and four nitrides, with no silicide or aluminide among them. They were listed beforehand, but the model was then changed after runs on closely related cycles, and a few weren't calculated. In rev-vdW-DF2 it grew the metal in 13 of 15 that did (7 if every adsorbate crowds every other, and 4 in RPBE), though two of those were only a Cu precursor's own decomposition. The count stayed at 13 until more of nitrogen's steps were added, which made it 14, but that came after these results had been seen, so the gain is no test. It grew the metal in just 2 of 12 more that had been set aside as poorer tests. It grew a conducting nitride in 2 of 10 that did, and only from 450 °C. Of 28 that gave an oxide, another nitride or nothing, it wrongly grew the conductor in 11 (4 with that crowding), and nothing in 14. With O₂ or O₃ as the only co-reactant, all 12 processes of Co, Cu, Ni and W really gave oxides, but it gave the metal in 7. It was off by a mean 122 K (23% of the absolute temperature; +89 K with its sign) in 11 lowest reported temperatures of growth, most of all on the nitrides, against 79 K for guessing their median. In 11 temperatures of decomposition, many only bounds and none on Cu or Ni, it was off by 264 K (51%; +264 K), or 135 K (26%; +84 K) with graphite, against 66 K. Those figures count as 650 °C the 2 that didn't grow below that, and the 7 that didn't decompose (1 with graphite)."], "members": [{"member": "NiSi(010)", "note": "Perhaps lower in rev-vdW-DF2, r²SCAN+rVV10, optB88-vdW and RPBE. With shared crowding, 398 K. As the precursor lands, a ligand already lets go of much of its hold on the metal, so its binding includes that, and its first barriers aren't those of the whole molecule. Whether a search finds such a form is partly chance, and can make similar precursors' binding differ by over 2 eV. The precursor's carbon has no sink in the model's main runs, so any that stays shuts the face, and limits the growth by assumption. A lack of deposition by the precursor alone, or a window's upper end, is therefore no sign that it's stable. In the other limit, if its carbon can also become graphite with no barrier, which may be too easy, the precursor alone still stops up to 650 °C in rev-vdW-DF2. Other residues, or fragments that don't reach bare C, can still shut the face, so that is no sign of stability either. Near or below the simulated amounts of O*, DFT's layers rebuild the face or react, so their saturation is unsure, and a real face may go on reacting.", "rev-vdW-DF2": 323.0, "r²SCAN+rVV10": 323.0, "optB88-vdW": 323.0, "RPBE": 323.0}, {"member": "NiSi(111)", "note": "None up to 923 K in RPBE. Perhaps lower in rev-vdW-DF2, r²SCAN+rVV10 and optB88-vdW. Any metal from the precursor by itself grows at this compound face's rates, though it would soon cover the face, so such growth may be false. The precursor's carbon has no sink in the model's main runs, so any that stays shuts the face, and limits the growth by assumption. A lack of deposition by the precursor alone, or a window's upper end, is therefore no sign that it's stable. In the other limit, if its carbon can also become graphite with no barrier, which may be too easy, the precursor alone still stops up to 650 °C in rev-vdW-DF2. Other residues, or fragments that don't reach bare C, can still shut the face, so that is no sign of stability either. Near or below the simulated amounts of O*, DFT's layers rebuild the face or react, so their saturation is unsure, and a real face may go on reacting.", "rev-vdW-DF2": 323.0, "r²SCAN+rVV10": 323.0, "optB88-vdW": 323.0}, {"member": "NiSi₂(111)", "note": "None up to 923 K in RPBE. Perhaps lower in rev-vdW-DF2, r²SCAN+rVV10 and optB88-vdW. The precursor's carbon has no sink in the model's main runs, so any that stays shuts the face, and limits the growth by assumption. A lack of deposition by the precursor alone, or a window's upper end, is therefore no sign that it's stable. In the other limit, if its carbon can also become graphite with no barrier, which may be too easy, the precursor alone still stops up to 650 °C in rev-vdW-DF2. Other residues, or fragments that don't reach bare C, can still shut the face, so that is no sign of stability either. Near or below the simulated amounts of O*, DFT's layers rebuild the face or react, so their saturation is unsure, and a real face may go on reacting.", "rev-vdW-DF2": 323.0, "r²SCAN+rVV10": 323.0, "optB88-vdW": 323.0}], "agreement": {"margin": 25.0, "all methods but RPBE": {"on_each_member's_sign": {"agree": 3, "disagree": 0}, "on_each_pair's_order": {"agree": 0, "disagree": 0, "too_close_to_tell": 3}}, "all methods": {"on_each_member's_sign": {"agree": 3, "disagree": 0}, "on_each_pair's_order": {"agree": 0, "disagree": 0, "too_close_to_tell": 3}}, "r²SCAN+rVV10 against rev-vdW-DF2": {"on_each_member's_sign": {"agree": 3, "disagree": 0}, "on_each_pair's_order": {"agree": 0, "disagree": 0, "too_close_to_tell": 3}, "mean_difference": 0.0, "mean_absolute_difference_as_percent_of_the_mean_size": 0.0, "mean_absolute_difference_in_changes_between_members_as_percent_of_their_mean_size": null}, "optB88-vdW against rev-vdW-DF2": {"on_each_member's_sign": {"agree": 3, "disagree": 0}, "on_each_pair's_order": {"agree": 0, "disagree": 0, "too_close_to_tell": 3}, "mean_difference": 0.0, "mean_absolute_difference_as_percent_of_the_mean_size": 0.0, "mean_absolute_difference_in_changes_between_members_as_percent_of_their_mean_size": null}}}, {"quantity": "the width of the film's window of self-limited growth up to 400 °C, in K (25 for each temperature in it)", "methods_and_checks": ["Our own mean-field simulations of thermal ALD on one face of the film, every 25 °C from 50 to 650 °C, with rate constants from plane-wave DFT: rev-vdW-DF2's structures and vibrations, and each functional's single points. Doses are 10 Pa of the precursor for 2 s and 100 Pa of each co-reactant for 10 s. optB88-vdW is close kin to rev-vdW-DF2, and RPBE has no dispersion, which can give a molecule a false barrier to landing. The model has only the film's own surface and buries free carbon only where a quantity says so, so it can miss the decomposition that ends a real window. It assumes that by-products never return, so that an uphill cycle can run, that a dose of Si or B limits itself, and that just one layer of a compound film can react in a cycle, and mixes freely. It also assumes that H and a co-reactant's own species don't crowd the precursor's, though in DFT's layers they do. Many windows rest on that, so a note gives rev-vdW-DF2's value with shared crowding where it differs. Each cycle has its own list of steps, whose choice can change a carbon-bearing precursor's growth hundreds of times, and decide whether there is any. A full layer can jam, since a step's products need their whole size in it, which can give a false lack of growth. Growth can be very sensitive to those sizes: making one residue 7% smaller cut one cycle's a hundredfold, and giving fragments that differ only in H their own sizes, in place of one, moved some onsets by over 200 K, in several functionals alike. Growth counts as the film's where it's near its composition, the precursor doesn't go on depositing with its residues, and no one foreign solid stays favoured, with over one atom a nm² of its foreign elements on the face, through all the doses (in unlimited growth, the precursor's) of the last cycle, or of most of the last ones where they swing. One usually is after some dose, so a real film may be impure. Growth doesn't count as self-limited where a longer dose of the precursor, or of a co-reactant with Al or Zn, was found to raise the deposit steeply, to several layers. All four functionals put every checked deposition from a halide, a carbonyl or RuO4 too far uphill, by about half of its enthalpy's mean size, so a lack of growth, or etching, may be false even where they agree. This model missed our pass mark against published processes (70% of each outcome right, and temperatures within 50 K, better than guessing their median and 75% in order). So did an earlier version, whose cases guided its changes. It ran at its own doses, on flat faces, and is fitted to no case, but wasn't built blind to any. Growth counted, self-limited or not, at any temperature that the paper tried, unless one foreign solid stayed favoured. The figures are rev-vdW-DF2's. Its new cases are too few for a pass. Of 6 processes that grew the metal, it grew it in 3, but all of those are just old cases with one more dose. In 6 that grew an oxide or a nitride, it grew no metal, but nothing else either. For 7 precursors, its temperatures of decomposition were a mean 219 K from the published ones (42% of the absolute temperature; +162 K with its sign), or 120 K (23%; +40 K) if their carbon can become graphite, against 85 K for guessing their median. Many of the published ones are only upper bounds, and one is disputed. On the old cases, which are no test of the changes, it grew the metal in 19 of the 24 that did (RPBE in 4, and rev-vdW-DF2 in 2 if every adsorbate crowds every other), and wrongly in 3 of the 11 that didn't. It was off by 78 K (16%; +58 K) in 18 lowest reported temperatures of growth, against 47 K for guessing, and by 267 K (50%; +255 K) in 8 of decomposition, or 126 K (24%; +37 K) with graphite, against 86 K. Temperatures outside 50 to 650 °C count as those ends, and without graphite 9 of the 15 precursors didn't decompose below 650 °C. Most of the processes that grew the metal burn the ligands of Ru, Rh or Ir, and none confirms the model's growth from a chloride, or of a silicide or an aluminide. The model also missed our pass mark on published processes for Co, Cu, Ni, Pt, W and four nitrides, with no silicide or aluminide among them. They were listed beforehand, but the model was then changed after runs on closely related cycles, and a few weren't calculated. In rev-vdW-DF2 it grew the metal in 13 of 15 that did (7 if every adsorbate crowds every other, and 4 in RPBE), though two of those were only a Cu precursor's own decomposition. The count stayed at 13 until more of nitrogen's steps were added, which made it 14, but that came after these results had been seen, so the gain is no test. It grew the metal in just 2 of 12 more that had been set aside as poorer tests. It grew a conducting nitride in 2 of 10 that did, and only from 450 °C. Of 28 that gave an oxide, another nitride or nothing, it wrongly grew the conductor in 11 (4 with that crowding), and nothing in 14. With O₂ or O₃ as the only co-reactant, all 12 processes of Co, Cu, Ni and W really gave oxides, but it gave the metal in 7. It was off by a mean 122 K (23% of the absolute temperature; +89 K with its sign) in 11 lowest reported temperatures of growth, most of all on the nitrides, against 79 K for guessing their median. In 11 temperatures of decomposition, many only bounds and none on Cu or Ni, it was off by 264 K (51%; +264 K), or 135 K (26%; +84 K) with graphite, against 66 K. Those figures count as 650 °C the 2 that didn't grow below that, and the 7 that didn't decompose (1 with graphite)."], "members": [{"member": "NiSi(010)", "note": "As the precursor lands, a ligand already lets go of much of its hold on the metal, so its binding includes that, and its first barriers aren't those of the whole molecule. Whether a search finds such a form is partly chance, and can make similar precursors' binding differ by over 2 eV. The precursor's carbon has no sink in the model's main runs, so any that stays shuts the face, and limits the growth by assumption. A lack of deposition by the precursor alone, or a window's upper end, is therefore no sign that it's stable. In the other limit, if its carbon can also become graphite with no barrier, which may be too easy, the precursor alone still stops up to 650 °C in rev-vdW-DF2. Other residues, or fragments that don't reach bare C, can still shut the face, so that is no sign of stability either. Near or below the simulated amounts of O*, DFT's layers rebuild the face or react, so their saturation is unsure, and a real face may go on reacting.", "rev-vdW-DF2": 0.0, "r²SCAN+rVV10": 0.0, "optB88-vdW": 0.0, "RPBE": 0.0}, {"member": "NiSi(111)", "note": "Any metal from the precursor by itself grows at this compound face's rates, though it would soon cover the face, so such growth may be false. The precursor's carbon has no sink in the model's main runs, so any that stays shuts the face, and limits the growth by assumption. A lack of deposition by the precursor alone, or a window's upper end, is therefore no sign that it's stable. In the other limit, if its carbon can also become graphite with no barrier, which may be too easy, the precursor alone still stops up to 650 °C in rev-vdW-DF2. Other residues, or fragments that don't reach bare C, can still shut the face, so that is no sign of stability either. Near or below the simulated amounts of O*, DFT's layers rebuild the face or react, so their saturation is unsure, and a real face may go on reacting.", "rev-vdW-DF2": 0.0, "r²SCAN+rVV10": 0.0, "optB88-vdW": 0.0, "RPBE": 0.0}, {"member": "NiSi₂(111)", "note": "The precursor's carbon has no sink in the model's main runs, so any that stays shuts the face, and limits the growth by assumption. A lack of deposition by the precursor alone, or a window's upper end, is therefore no sign that it's stable. In the other limit, if its carbon can also become graphite with no barrier, which may be too easy, the precursor alone still stops up to 650 °C in rev-vdW-DF2. Other residues, or fragments that don't reach bare C, can still shut the face, so that is no sign of stability either. Near or below the simulated amounts of O*, DFT's layers rebuild the face or react, so their saturation is unsure, and a real face may go on reacting.", "rev-vdW-DF2": 0.0, "r²SCAN+rVV10": 0.0, "optB88-vdW": 0.0, "RPBE": 0.0}], "agreement": {"margin": 25.0, "all methods but RPBE": {"on_each_member's_sign": {"agree": 0, "disagree": 0, "too_close_to_tell": 3}, "on_each_pair's_order": {"agree": 0, "disagree": 0, "too_close_to_tell": 3}}, "all methods": {"on_each_member's_sign": {"agree": 0, "disagree": 0, "too_close_to_tell": 3}, "on_each_pair's_order": {"agree": 0, "disagree": 0, "too_close_to_tell": 3}}, "r²SCAN+rVV10 against rev-vdW-DF2": {"on_each_member's_sign": {"agree": 0, "disagree": 0, "too_close_to_tell": 3}, "on_each_pair's_order": {"agree": 0, "disagree": 0, "too_close_to_tell": 3}, "mean_difference": 0.0, "mean_absolute_difference_as_percent_of_the_mean_size": null, "mean_absolute_difference_in_changes_between_members_as_percent_of_their_mean_size": null}, "optB88-vdW against rev-vdW-DF2": {"on_each_member's_sign": {"agree": 0, "disagree": 0, "too_close_to_tell": 3}, "on_each_pair's_order": {"agree": 0, "disagree": 0, "too_close_to_tell": 3}, "mean_difference": 0.0, "mean_absolute_difference_as_percent_of_the_mean_size": null, "mean_absolute_difference_in_changes_between_members_as_percent_of_their_mean_size": null}, "RPBE against rev-vdW-DF2": {"on_each_member's_sign": {"agree": 0, "disagree": 0, "too_close_to_tell": 3}, "on_each_pair's_order": {"agree": 0, "disagree": 0, "too_close_to_tell": 3}, "mean_difference": 0.0, "mean_absolute_difference_as_percent_of_the_mean_size": null, "mean_absolute_difference_in_changes_between_members_as_percent_of_their_mean_size": null}}}]}